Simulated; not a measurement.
{"formula": "Al2GeO5", "space_group": "P-1", "property": "lattice thermal conductivity", "of": {"temperature_K": 300}, "method": {"name": "the phonons' Boltzmann equation with three-phonon, four-phonon and isotope scattering, and wave-like tunnelling between branches, on forces from r²SCAN", "program": "The DFT code, phono3py 4.13 and FourPhonon 1.3, with our own scripts for the force constants", "known_error": "In our test of r²SCAN near 300 K on 44 crystals that are bonded in three dimensions, it lay typically 13% above single crystals' measured values and 50% above polycrystals', and one in ten was off by a factor of 2."}, "notes": ["The conductivity is a mean over directions, for the perfect lattice as it is at 0 K, whether or not that survives to this temperature.", "The force constants were fitted to the forces in 142 randomly displaced supercells, with Born charges found by perturbation theory with r²SCAN.", "The strongest bonds set the cubic forces' share, which says little of a loosely held atom.", "The carriers' medians are weighted by the heat that each mode carries, and that of the free path needn't be the product of the other two. These medians follow whichever modes still carry the heat, so more scattering can raise them.", "Branches are counted from the lowest at each wavevector.", "The phonons' mesh has 175 wavevectors, and a listed mode's share of the heat is that of all its equivalent wavevectors together. The modes nearest Γ also stand for the longer waves that the mesh misses, so their shares, and those of the lowest frequencies, depend on the mesh.", "Tunnelling between branches is in the conductivity, and is left out of the shares of the heat and of the medians.", "The crystal is taken as perfectly ordered, and any mixing of its elements on one kind of site, as in a solid solution, would usually lower the conductivity, and greatly if their masses differ widely.", "An element's sites are numbered in the order in which the structure lists them.", "Wavevectors q are in the reciprocal axes of the conventional cell.", "The remaining notes are on the crystal's structure and ground state.", "The gap in r²SCAN is typically 20 to 30% too narrow, by our tests."], "values": {"conductivity_W_per_m_K": 22, "conductivity_by_axis_W_per_m_K": {"a": 23, "b": 20, "c": 23}, "principal_conductivities_W_per_m_K": [19, 21, 24], "isotopically_pure_conductivity_W_per_m_K": 22, "conductivity_in_100_nm_grains_W_per_m_K": 10, "conductivity_by_axis_within_one_100_nm_grain_W_per_m_K": {"a": 11, "b": 8.7, "c": 10}, "frequency_below_which_heat_is_carried_in_100_nm_grains_cm-1": {"50%": 121, "90%": 291}, "percent_of_heat_by_the_lowest_three_branches_in_100_nm_grains": 66, "lattice_thermal_diffusivity_mm2_per_s": 7.7, "isochoric_heat_capacity_MJ_per_m3_K": 2.8, "heat_carriers": {"median_free_path_nm": 130, "median_speed_km_per_s": 5.0, "median_lifetime_ps": 25, "percent_of_heat_capacity_that_carries_half_the_heat": 0.52}, "frequency_below_which_heat_is_carried_cm-1": {"50%": 94, "90%": 178}, "percent_of_heat_by_frequency_cm-1": {"0 to 50": 7, "50 to 100": 50, "100 to 150": 27, "150 to 200": 8, "200 to 250": 2, "250 to 300": 2, "over 300": 4}, "percent_of_heat_by_branch": {"1": 22, "2": 37, "3": 24, "4": 3, "5": 2, "6": 2, "7 to 96": 10}, "modes_that_carry_the_most_heat": [{"branch": 2, "at": "q = (0, 0, 1/5)", "equivalent_wavevectors": 2, "frequency_cm-1": 50, "speed_km_per_s": 5.8, "lifetime_ps": 87, "percent_of_heat": 3.6}, {"branch": 2, "at": "q = (1/7, 0, 0)", "equivalent_wavevectors": 2, "frequency_cm-1": 51, "speed_km_per_s": 5.9, "lifetime_ps": 79, "percent_of_heat": 3.5}, {"branch": 3, "at": "q = (0, 1/5, 0)", "equivalent_wavevectors": 2, "frequency_cm-1": 85, "speed_km_per_s": 8.4, "lifetime_ps": 32, "percent_of_heat": 3.1}, {"branch": 2, "at": "q = (1/7, 1/5, 0)", "equivalent_wavevectors": 2, "frequency_cm-1": 66, "speed_km_per_s": 5.5, "lifetime_ps": 78, "percent_of_heat": 3.0}, {"branch": 3, "at": "q = (0, 0, 1/5)", "equivalent_wavevectors": 2, "frequency_cm-1": 74, "speed_km_per_s": 8.4, "lifetime_ps": 33, "percent_of_heat": 2.9}, {"branch": 1, "at": "q = (0, 0, 1/5)", "equivalent_wavevectors": 2, "frequency_cm-1": 43, "speed_km_per_s": 4.9, "lifetime_ps": 97, "percent_of_heat": 2.9}, {"branch": 2, "at": "q = (0, 1/5, 0)", "equivalent_wavevectors": 2, "frequency_cm-1": 48, "speed_km_per_s": 4.9, "lifetime_ps": 80, "percent_of_heat": 2.7}, {"branch": 3, "at": "q = (1/7, 0, 0)", "equivalent_wavevectors": 2, "frequency_cm-1": 75, "speed_km_per_s": 8.5, "lifetime_ps": 30, "percent_of_heat": 2.7}], "heat_capacity_weighted_anharmonic_linewidth_percent_of_frequency": 0.81, "cubic_forces_at_classical_thermal_displacements_percent_of_harmonic": 12, "four_phonon_percent_of_heat_carrying_phonons_scattering": 2, "tunnelling_percent_of_conductivity": 3}, "structure": {"cell": {"a": 5.641, "b": 7.262, "c": 8.03, "alpha": 73.91, "beta": 89.86, "gamma": 78.86}, "sites": [["Al", "2i", 0.0446, 0.3177, 0.2971], ["Al", "2i", 0.1409, 0.9025, 0.3898], ["Al", "2i", 0.3392, 0.1078, 0.0885], ["Al", "2i", 0.4484, 0.7083, 0.6974], ["Ge", "2i", 0.2059, 0.7015, 0.066], ["Ge", "2i", 0.309, 0.2944, 0.6679], ["O", "2i", 0.048, 0.2918, 0.0597], ["O", "2i", 0.0583, 0.2833, 0.5475], ["O", "2i", 0.1367, 0.8826, 0.631], ["O", "2i", 0.1639, 0.8989, 0.159], ["O", "2i", 0.2519, 0.5117, 0.7326], ["O", "2i", 0.258, 0.4882, 0.2438], ["O", "2i", 0.3215, 0.1185, 0.3183], ["O", "2i", 0.3732, 0.1029, 0.8625], ["O", "2i", 0.4425, 0.7256, 0.4607], ["O", "2i", 0.4465, 0.7171, 0.9284]], "relaxed_in": "r²SCAN", "starting_structure": "a guess, made by putting other elements into another crystal's structure, and relaxing or resizing it with learned potentials"}, "ground_state": {"method": "r²SCAN", "program": "dft", "energy_above_hull_meV_per_atom": 0, "magnetic_order": "none"}, "notes_on_the_results": {"notes": ["The direction of the lowest principal value lies 8° from the normal to a and c.", "The conductivity would be 2% higher without four-phonon scattering, and unchanged in the relaxation-time approximation.", "Our own correction for the longest sound waves, which phono3py's mesh samples poorly, gives 20% of the conductivity.", "The grains' walls are taken to scatter every phonon. The conductivity in grains includes 0.64 W/(m K) of tunnelling, which was calculated again with the walls' scattering added to the modes' widths. The values by axis within one grain include tunnelling.", "By the fitted force constants, the lowest optical mode at Γ is 137 cm⁻¹, moving the atoms mostly along a, with 50% of its kinetic energy on Ge (25% on Ge2 and 25% on Ge1), 32% on O and 18% on Al; and the lowest mode of the waves that double the cell, at q = (0, 1/2, 0), is 90 cm⁻¹, moving the atoms mostly along a, with 39% of its kinetic energy on O, 35% on Ge (18% on Ge1 and 17% on Ge2) and 26% on Al. A mode can be low because its atoms are heavy, so these shares needn't show which atom is held most loosely.", "A separate calculation of its harmonic spectrum, by frozen waves, found no imaginary mode at its own wavevectors."]}, "run_times": {"this_property": ["Drawing of randomly displaced supercells: 11 s on 4 vCPUs (AMD EPYC).", "r²SCAN single point, 146 runs: from 7 s (96 atoms, 4 k-points) to 37 s (160 atoms, 2×2×2 k-mesh) on 16 vCPUs (AMD EPYC), summing to 36 min.", "r²SCAN DFPT permittivity and Born charges with their ground state (32 atoms, 36 k-points, further k-points of its own for the field's response): 37 s on 16 vCPUs (AMD EPYC).", "phono3py and FourPhonon, phonon Boltzmann transport with three-phonon scattering and randomly sampled four-phonon processes, after a fit of force constants to given forces (32 atoms, 175 three-phonon q-points): 20 min on 32 vCPUs (AMD EPYC).", "Together these used 21 vCPU-hours."]}}